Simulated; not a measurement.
{"series": "Paramagnetic pairs with an interstitial H in hafnon, HfSiO₄, at the charge 0", "what_changes": "its partner (a small v is a vacancy)", "about": "These values are gathered from the members' own records, and the series may have further members that aren't given here. A pair of members is compared in the methods that have both. The methods disagree on it if two put it in opposite orders, each by more than any stated margin, and it's otherwise too close to tell if one is within that margin. Signs are counted likewise. A percentage is null where the mean size is within the margin. Agreement between methods doesn't show that they're right.", "quantities": [{"quantity": "the principal hyperfine coupling of ¹⁷⁷Hf, for the shell and along the axis where it's largest in HSE06, in MHz", "methods_and_checks": ["These are calculated by DFT in VASP, in HSE06, a dielectric-dependent PBE0, r²SCAN and PBEsol, all at HSE06's static structure, with no spin–orbit coupling. Even in the hybrids, a small isotropic part can be off by tens of per cent or more for that reason, as each record's tests on radicals show. Each cell has one k-point. For the same spin density a coupling goes as 1/S. Against measured couplings, HSE06's median error in size was 7% for nuclei other than transition-metal guests' own, which passed our check, and 39% for those, which missed it: d³ and d⁵ ions were too small, and the d⁷ and d⁸ ions of Co, Ni and Cu too large."], "members": [{"member": "Si_Hf, S = 1/2", "note": "never the lowest charge", "HSE06": 2.2, "DD-PBE0": 2.15, "r²SCAN": 2.41, "PBEsol": 3.34}, {"member": "v_Hf, S = 1/2", "note": "never the lowest charge", "HSE06": -11.2, "DD-PBE0": -11.3, "r²SCAN": -11.4, "PBEsol": -10.2}, {"member": "v_O, S = 1/2", "note": "never the lowest charge", "HSE06": 98.5, "DD-PBE0": 99.4, "r²SCAN": 92.9}]}, {"quantity": "the principal hyperfine coupling of ¹⁷O, for the shell and along the axis where it's largest in HSE06, in MHz", "methods_and_checks": ["These are calculated by DFT in VASP, in HSE06, a dielectric-dependent PBE0, r²SCAN and PBEsol, all at HSE06's static structure, with no spin–orbit coupling. Even in the hybrids, a small isotropic part can be off by tens of per cent or more for that reason, as each record's tests on radicals show. Each cell has one k-point. For the same spin density a coupling goes as 1/S. Against measured couplings, HSE06's median error in size was 7% for nuclei other than transition-metal guests' own, which passed our check, and 39% for those, which missed it: d³ and d⁵ ions were too small, and the d⁷ and d⁸ ions of Co, Ni and Cu too large."], "members": [{"member": "Si_Hf, S = 1/2", "note": "never the lowest charge", "HSE06": -93.3, "DD-PBE0": -93.6, "r²SCAN": -99.0, "PBEsol": -91.9}, {"member": "Ti_Hf, S = 1/2", "note": "the PAW file's error in its metal's a is large", "HSE06": 8.92, "DD-PBE0": 8.73, "r²SCAN": 6.37, "PBEsol": 10.8}, {"member": "v_Hf, S = 1/2", "note": "never the lowest charge", "HSE06": -303.0, "DD-PBE0": -306.0, "r²SCAN": -331.0, "PBEsol": -199.0}, {"member": "v_O, S = 1/2", "note": "never the lowest charge", "HSE06": -27.0, "DD-PBE0": -27.0, "r²SCAN": -28.6, "PBEsol": -28.9}], "agreement": {"margin": 1.0, "all methods": {"on_each_member's_sign": {"agree": 4, "disagree": 0}, "on_each_pair's_order": {"agree": 6, "disagree": 0}}, "DD-PBE0 against HSE06": {"on_each_member's_sign": {"agree": 4, "disagree": 0}, "on_each_pair's_order": {"agree": 6, "disagree": 0}, "mean_difference": -0.872, "mean_absolute_difference_as_percent_of_the_mean_size": 0.8, "mean_absolute_difference_in_changes_between_members_as_percent_of_their_mean_size": 0.9}, "r²SCAN against HSE06": {"on_each_member's_sign": {"agree": 4, "disagree": 0}, "on_each_pair's_order": {"agree": 6, "disagree": 0}, "mean_difference": -9.46, "mean_absolute_difference_as_percent_of_the_mean_size": 8.8, "mean_absolute_difference_in_changes_between_members_as_percent_of_their_mean_size": 8.2}, "PBEsol against HSE06": {"on_each_member's_sign": {"agree": 4, "disagree": 0}, "on_each_pair's_order": {"agree": 6, "disagree": 0}, "mean_difference": 26.3, "mean_absolute_difference_as_percent_of_the_mean_size": 25.3, "mean_absolute_difference_in_changes_between_members_as_percent_of_their_mean_size": 31.8}}}, {"quantity": "the principal hyperfine coupling of ²⁹Si, for the shell and along the axis where it's largest in HSE06, in MHz", "methods_and_checks": ["These are calculated by DFT in VASP, in HSE06, a dielectric-dependent PBE0, r²SCAN and PBEsol, all at HSE06's static structure, with no spin–orbit coupling. Even in the hybrids, a small isotropic part can be off by tens of per cent or more for that reason, as each record's tests on radicals show. Each cell has one k-point. For the same spin density a coupling goes as 1/S. Against measured couplings, HSE06's median error in size was 7% for nuclei other than transition-metal guests' own, which passed our check, and 39% for those, which missed it: d³ and d⁵ ions were too small, and the d⁷ and d⁸ ions of Co, Ni and Cu too large."], "members": [{"member": "Si_Hf, S = 1/2", "note": "never the lowest charge", "HSE06": -2160.0, "DD-PBE0": -2172.0, "r²SCAN": -2145.0, "PBEsol": -2046.0}, {"member": "Ti_Hf, S = 1/2", "note": "the PAW file's error in its metal's a is large", "HSE06": -2.15, "DD-PBE0": -2.1, "r²SCAN": -2.81, "PBEsol": -3.5}, {"member": "v_Hf, S = 1/2", "note": "never the lowest charge", "HSE06": 34.0, "DD-PBE0": 34.0, "r²SCAN": 35.3, "PBEsol": 29.0}, {"member": "v_O, S = 1/2", "note": "never the lowest charge", "HSE06": -349.0, "DD-PBE0": -351.0, "r²SCAN": -352.0, "PBEsol": -349.0}], "agreement": {"margin": 1.0, "all methods": {"on_each_member's_sign": {"agree": 4, "disagree": 0}, "on_each_pair's_order": {"agree": 6, "disagree": 0}}, "DD-PBE0 against HSE06": {"on_each_member's_sign": {"agree": 4, "disagree": 0}, "on_each_pair's_order": {"agree": 6, "disagree": 0}, "mean_difference": -3.49, "mean_absolute_difference_as_percent_of_the_mean_size": 0.6, "mean_absolute_difference_in_changes_between_members_as_percent_of_their_mean_size": 0.6}, "r²SCAN against HSE06": {"on_each_member's_sign": {"agree": 4, "disagree": 0}, "on_each_pair's_order": {"agree": 6, "disagree": 0}, "mean_difference": 3.16, "mean_absolute_difference_as_percent_of_the_mean_size": 0.8, "mean_absolute_difference_in_changes_between_members_as_percent_of_their_mean_size": 0.8}, "PBEsol against HSE06": {"on_each_member's_sign": {"agree": 4, "disagree": 0}, "on_each_pair's_order": {"agree": 6, "disagree": 0}, "mean_difference": 26.9, "mean_absolute_difference_as_percent_of_the_mean_size": 4.7, "mean_absolute_difference_in_changes_between_members_as_percent_of_their_mean_size": 5.2}}}]}